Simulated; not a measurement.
{"series": "Adsorption of compounds of Ir on hydroxylated α-Al₂O₃(0001), with 15.3 bridging OH per nm²", "what_changes": "the ligands", "about": "These values are gathered from the members' own records, and the series may have further members that aren't given here. A pair of members is compared in the methods that have both. The methods disagree on it if two put it in opposite orders, each by more than any stated margin, and it's otherwise too close to tell if one is within that margin. Signs are counted likewise. A percentage is null where the mean size is within the margin. Agreement between methods doesn't show that they're right.", "quantities": [{"quantity": "adsorption energy, in eV", "methods_and_checks": ["Plane-wave PAW DFT, with one adsorbate in a periodic slab's cell. A learned potential proposed the poses, r²SCAN+rVV10 relaxed the best, and the other functionals took its lowest structure, which they relaxed again on metals and left as it was elsewhere, so another form may be lower in them. Each value is for the lowest structure found in which the adsorbate stays whole, counted from the clean slab and the free adsorbate, and is negative for binding. A member that reacted in every start, or in effect in its lowest structure, is missing. Reactions weren't searched for and no barrier was calculated, so a member with no remark on a lower product may be only metastable too. Members can also differ in their cell, as each one's coverage shows, and unlike surfaces in their slab's thickness and in how fully they're ended."], "members": [{"member": "Ir(MeCp)(chd)", "note": "0.7 per nm²; no bond to the surface; its class is unchecked against measurements", "r²SCAN+rVV10": -0.89, "rev-vdW-DF2": -0.76, "RPBE-D3": -0.95, "HSE06-D3": -1.02, "ωB97M-V": -0.98}, {"member": "Ir(EtCp)(cod)", "note": "0.7 per nm²; no bond to the surface; its class is unchecked against measurements", "r²SCAN+rVV10": -0.98, "rev-vdW-DF2": -0.8, "RPBE-D3": -1.0, "HSE06-D3": -1.14, "ωB97M-V": -1.04}, {"member": "Ir(acac)3", "note": "0.7 per nm²; Ir bonded to the surface's O at 2.15 Å, hydrogen-bonded, with 1 Ir–O bond much stretched, in effect a substitution, in which an OH of the slab has replaced one of a ligand's two O on the Ir; its class is unchecked against measurements; its own record has a doubt", "r²SCAN+rVV10": -1.21, "rev-vdW-DF2": -0.98, "RPBE-D3": -1.25, "HSE06-D3": -1.44, "ωB97M-V": -1.52}], "agreement": {"margin": 0.05, "all methods": {"on_each_member's_sign": {"agree": 3, "disagree": 0}, "on_each_pair's_order": {"agree": 2, "disagree": 0, "too_close_to_tell": 1}}, "rev-vdW-DF2 against r²SCAN+rVV10": {"on_each_member's_sign": {"agree": 3, "disagree": 0}, "on_each_pair's_order": {"agree": 2, "disagree": 0, "too_close_to_tell": 1}, "mean_difference": 0.18, "mean_absolute_difference_as_percent_of_the_mean_size": 17.5, "mean_absolute_difference_in_changes_between_members_as_percent_of_their_mean_size": 31.2}, "RPBE-D3 against r²SCAN+rVV10": {"on_each_member's_sign": {"agree": 3, "disagree": 0}, "on_each_pair's_order": {"agree": 2, "disagree": 0, "too_close_to_tell": 1}, "mean_difference": -0.04, "mean_absolute_difference_as_percent_of_the_mean_size": 3.9, "mean_absolute_difference_in_changes_between_members_as_percent_of_their_mean_size": 12.5}, "HSE06-D3 against r²SCAN+rVV10": {"on_each_member's_sign": {"agree": 3, "disagree": 0}, "on_each_pair's_order": {"agree": 3, "disagree": 0}, "mean_difference": -0.173, "mean_absolute_difference_as_percent_of_the_mean_size": 16.9, "mean_absolute_difference_in_changes_between_members_as_percent_of_their_mean_size": 31.2}, "ωB97M-V against r²SCAN+rVV10": {"on_each_member's_sign": {"agree": 3, "disagree": 0}, "on_each_pair's_order": {"agree": 3, "disagree": 0}, "mean_difference": -0.153, "mean_absolute_difference_as_percent_of_the_mean_size": 14.9, "mean_absolute_difference_in_changes_between_members_as_percent_of_their_mean_size": 78.1}}}]}